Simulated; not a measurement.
{"series": "Local modes of C_Al–Y_Al in α-Al₂O₃, by charge", "what_changes": "the charge", "about": "These values are gathered from the members' own records, and the series may have further members that aren't given here. A pair of members is compared in the methods that have both. The methods disagree on it if two put it in opposite orders, each by more than any stated margin, and it's otherwise too close to tell if one is within that margin. Signs are counted likewise. A percentage is null where the mean size is within the margin. Agreement between methods doesn't show that they're right.", "quantities": [{"quantity": "the harmonic wavenumber of the highest local vibrational mode of the defect's light atoms and their neighbours, in cm⁻¹", "methods_and_checks": ["Plane-wave PAW DFT in VASP, by finite displacements, in cells of 64 to 224 sites. Each method relaxes the defect itself, on one fixed lattice. A mode counts as local only outside the host's phonon bands, so a defect with none may still vibrate faster than one whose mode lies in a gap between them. Another method's value is for the mode that is highest in r²SCAN, though it may not be that method's own highest. It's r²SCAN's value times their ratio, which may be from a smaller cell or fewer k-points. A small v is a vacancy. For modes of heavier atoms, r²SCAN passed a check against 45 measured lines in semiconductors, with none in an oxide. It found no mode for one. Its harmonic values of the rest were 2.0% off on average and 9% at worst, and its changes between defects in one host were 8% off, with the right sign in 269 of the 270 that were over 3%. HSE06 was about 2% off, and PBEsol and RPBE 3 to 4% too low."], "members": [{"member": "-1", "note": "In r²SCAN it lies 15% above the host's phonon bands. The light atom with the largest share is C (72%), which is nearest to O at 1.46 Å and O at 1.49 Å. Its form may be metastable in r²SCAN.", "r²SCAN": 1012.0, "HSE06": 1043.0, "PBEsol": 981.0, "RPBE": 987.0}, {"member": "+1", "note": "In r²SCAN it lies 63% above the host's phonon bands. The light atom with the largest share is C (75%), which is nearest to O at 1.29 Å and O at 1.29 Å.", "r²SCAN": 1427.0, "HSE06": 1470.0, "PBEsol": 1417.0, "RPBE": 1404.0}, {"member": "+2", "note": "In r²SCAN it lies 63% above the host's phonon bands. The light atom with the largest share is C (75%), which is nearest to O at 1.29 Å and O at 1.29 Å.", "r²SCAN": 1432.0, "HSE06": 1476.0, "PBEsol": 1422.0, "RPBE": 1409.0}], "agreement": {"margin": 10.0, "all methods": {"on_each_member's_sign": {"agree": 3, "disagree": 0}, "on_each_pair's_order": {"agree": 2, "disagree": 0, "too_close_to_tell": 1}}, "HSE06 against r²SCAN": {"on_each_member's_sign": {"agree": 3, "disagree": 0}, "on_each_pair's_order": {"agree": 2, "disagree": 0, "too_close_to_tell": 1}, "mean_difference": 39.3, "mean_absolute_difference_as_percent_of_the_mean_size": 3.0, "mean_absolute_difference_in_changes_between_members_as_percent_of_their_mean_size": 3.1}, "PBEsol against r²SCAN": {"on_each_member's_sign": {"agree": 3, "disagree": 0}, "on_each_pair's_order": {"agree": 2, "disagree": 0, "too_close_to_tell": 1}, "mean_difference": -17.0, "mean_absolute_difference_as_percent_of_the_mean_size": 1.3, "mean_absolute_difference_in_changes_between_members_as_percent_of_their_mean_size": 5.0}, "RPBE against r²SCAN": {"on_each_member's_sign": {"agree": 3, "disagree": 0}, "on_each_pair's_order": {"agree": 2, "disagree": 0, "too_close_to_tell": 1}, "mean_difference": -23.7, "mean_absolute_difference_as_percent_of_the_mean_size": 1.8, "mean_absolute_difference_in_changes_between_members_as_percent_of_their_mean_size": 0.5}}}]}